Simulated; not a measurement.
{"formula": "RbPbSbO4", "space_group": "P2_1/m", "property": "band gap", "method": {"name": "HSE06, without phonons or spin–orbit coupling, but for the values that name the coupling", "program": "dft", "known_error": "In our tests on crystals other than halides to which it gave 4 to 6 eV, HSE06 missed 14 measured band gaps by 0.4 eV on average, nearly always too narrow, and 28 edges of absorption by as much, either way."}, "notes": ["HSE06's band edges were sought on its k-mesh, at points where the ground state's bands lie at or near their edges, and where its own levels pointed to a narrower gap. So a place that symmetry doesn't fix is usually taken from those bands, and is only rough.", "The change that spin–orbit coupling makes to the gap is from HSE06 made self-consistent with it.", "Coordinates of k are in the reciprocal axes of the conventional cell."], "structure": {"cell": {"a": 6.775, "b": 6.201, "c": 8.087, "beta": 116.73}, "sites": [["Rb", "2e", 0.1808, 0.25, 0.4588], ["Pb", "2e", 0.3267, 0.25, 0.0448], ["Sb", "2e", 0.7806, 0.25, 0.7925], ["O", "2e", 0.9518, 0.25, 0.6665], ["O", "2e", 0.9903, 0.25, 0.0468], ["O", "4f", 0.411, 0.5101, 0.2603]], "relaxed_in": "r²SCAN", "starting_structure": "a guess, made by putting other elements into a known structure and scaling its cell"}, "values": {"band_gap_eV": 4.21, "gap_type": "indirect", "valence_top_at": "near k = (0.22, 0.25, −0.47)", "conduction_bottom_at": "zone-boundary point k = (0, 0, 0.5)", "least_direct_gap_eV": 4.25, "least_direct_gap_at": "zone-boundary point k = (0, 0, 0.5)", "band_gap_with_spin_orbit_eV": 4.12, "least_direct_gap_with_spin_orbit_eV": 4.15}, "ground_state": {"method": "r²SCAN", "program": "dft", "energy_above_hull_meV_per_atom": 140, "band_gap_eV": 3.39, "band_gap_with_spin_orbit_eV": 3.31, "magnetic_order": "none"}, "run_times": {"this_property": ["HSE06 single point with band energies, 2 runs (14 atoms): 6 s (18 k-points, bands at 1 k-point) and 9 s (3×3×3 k-mesh, bands at 9 k-points) on 16 vCPUs (AMD EPYC).", "HSE06+SOC single point with band energies (14 atoms, 18 k-points, bands at 1 k-point): 91 s on 16 vCPUs (Intel Xeon).", "Together these used 28 vCPU-minutes."]}}